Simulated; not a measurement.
{"series": "Single impacts of an atom at 25 eV on amorphous SiO₂ with 1.4 free OH per nm², along the normal, aimed at point 1 of an evenly scattered sequence", "what_changes": "the projectile", "about": "These values are gathered from the members' own records, and the series may have further members that aren't given here. A pair of members is compared in the methods that have both. The methods disagree on it if two put it in opposite orders, each by more than any stated margin, and it's otherwise too close to tell if one is within that margin. Signs are counted likewise. A percentage is null where the mean size is within the margin. Agreement between methods doesn't show that they're right.", "quantities": [{"quantity": "the share of its energy that the projectile takes away, in %", "methods_and_checks": ["Each value is from one trajectory of a neutral atom into a slab at rest, by Born–Oppenheimer dynamics in VASP in the functional that is named. It hasn't been checked against measurements. The periodic cells are small, which can change what leaves and the damage. Such cells were tested against much larger ones with Ar, on a learned potential. Where either cell lost an atom off its top, both lost as many in about 70%. The counts of broken bonds differed by 28% of their mean. Bonds are judged by distance."], "members": [{"member": "H", "note": "In r²SCAN: The H goes right through the slab, and keeps 20.30 eV (81.2% of its energy). Nothing else leaves within 108 fs. No bond is left broken or new. Its own record lists a doubt."}, {"member": "O", "note": "In r²SCAN: The O hasn't left by the end, when it's 0.3 Å above the host's top, with 0.1 eV of kinetic energy. Knocked out through the back: O. The impact reaches the slab's back, so the slab wasn't relaxed. Its own record lists a doubt.", "r²SCAN": 0.0}, {"member": "F", "note": "In r²SCAN: The F hasn't left by the end, when it's 0.1 Å beneath the host's top, with 0.1 eV of kinetic energy. Knocked out through the back: O. The impact reaches the slab's back, so the slab wasn't relaxed. Its own record lists a doubt.", "r²SCAN": 0.0}, {"member": "Ne", "note": "In r²SCAN: The Ne is reflected, and keeps 1.03 eV (4.1% of its energy). Nothing else leaves within 388 fs. Once relaxed, atoms of the slab that have moved by over 1 Å: 1 Si, 2 O and 1 H (the deepest began 1.2 Å beneath the host's top). The furthest move is 4.90 Å. Bonds between its remaining atoms that are broken: 2 Si–O. New ones: 1 Si–O (1.62 Å). Its own record lists a doubt.", "r²SCAN": 4.1}, {"member": "Cl", "note": "In r²SCAN: The Cl hasn't left by the end, when it's 0.2 Å above the host's top, with 0.7 eV of kinetic energy. Knocked out through the back: O. The impact reaches the slab's back, so the slab wasn't relaxed. Its own record lists a doubt.", "r²SCAN": 0.0}, {"member": "Ar", "note": "In r²SCAN: The Ar is reflected, and keeps 0.64 eV (2.6% of its energy). Nothing else leaves within 390 fs. No bond is left broken or new. Its own record lists a doubt.", "r²SCAN": 2.6}, {"member": "Kr", "note": "In r²SCAN: The Kr hasn't left by the end, when it's 1.2 Å beneath the host's top, with 0.9 eV of kinetic energy. Once relaxed it lies 0.6 Å beneath the host's top, 3.11 Å from the nearest H. Nothing leaves within 600 fs. Once relaxed, atoms of the slab that have moved by over 1 Å: 1 H (it began 0.2 Å above the host's top). The furthest move is 1.68 Å. Bonds between its remaining atoms that are broken: none. New ones: none. Its own record lists a doubt."}, {"member": "Xe", "note": "In r²SCAN: The Xe hasn't left by the end, when it's 2.0 Å beneath the host's top, with 0.8 eV of kinetic energy. Once relaxed it lies 0.5 Å beneath the host's top, 3.78 Å from the nearest O. Nothing leaves within 600 fs. Once relaxed, the slab's remaining atoms are within 0.5 Å of their places, and no bond between them is broken or new. Its own record lists a doubt."}]}, {"quantity": "the projectile's greatest depth beneath the host's highest atom, in Å", "methods_and_checks": ["Each value is from one trajectory of a neutral atom into a slab at rest, by Born–Oppenheimer dynamics in VASP in the functional that is named. It hasn't been checked against measurements."], "members": [{"member": "H", "note": "It goes right through the slab. Its own record lists a doubt."}, {"member": "O", "note": "Its own record lists a doubt.", "r²SCAN": 1.05}, {"member": "F", "note": "Its own record lists a doubt.", "r²SCAN": 1.17}, {"member": "Ne", "note": "Its own record lists a doubt.", "r²SCAN": 1.31}, {"member": "Cl", "note": "Its own record lists a doubt.", "r²SCAN": 1.7}, {"member": "Ar", "note": "Its own record lists a doubt.", "r²SCAN": 2.43}, {"member": "Kr", "note": "Its own record lists a doubt.", "r²SCAN": 3.72}, {"member": "Xe", "note": "Its own record lists a doubt.", "r²SCAN": 3.38}]}, {"quantity": "the greatest kinetic energy of any of the slab's atoms, in eV", "methods_and_checks": ["Each value is from one trajectory of a neutral atom into a slab at rest, by Born–Oppenheimer dynamics in VASP in the functional that is named. It hasn't been checked against measurements."], "members": [{"member": "H", "note": "Its own record lists a doubt.", "r²SCAN": 2.47}, {"member": "O", "note": "Its own record lists a doubt.", "r²SCAN": 18.91}, {"member": "F", "note": "Its own record lists a doubt.", "r²SCAN": 18.14}, {"member": "Ne", "note": "Its own record lists a doubt.", "r²SCAN": 16.56}, {"member": "Cl", "note": "Its own record lists a doubt.", "r²SCAN": 13.01}, {"member": "Ar", "note": "Its own record lists a doubt.", "r²SCAN": 11.8}, {"member": "Kr", "note": "Its own record lists a doubt.", "r²SCAN": 6.68}, {"member": "Xe", "note": "Its own record lists a doubt.", "r²SCAN": 3.89}]}, {"quantity": "the potential energy at the step with the greatest force on the projectile, in eV", "methods_and_checks": ["Single points in VASP on structures from one r²SCAN trajectory for each member, counted from the slab at rest and the projectile far away. All the methods share those structures, and what an impact leaves is partly chance, so their agreement doesn't make a jump between members a trend. No such energy has been checked against a measurement."], "members": [{"member": "H", "note": "Its own record lists a doubt.", "r²SCAN": 15.07, "r²SCAN+rVV10": 15.04, "PBEsol": 15.01, "RPBE": 15.27}, {"member": "O", "note": "Its own record lists a doubt.", "r²SCAN": 10.71, "r²SCAN+rVV10": 10.65, "PBEsol": 9.7, "RPBE": 10.96}, {"member": "F", "note": "Its own record lists a doubt.", "r²SCAN": 11.42, "r²SCAN+rVV10": 11.33, "PBEsol": 10.3, "RPBE": 11.49}, {"member": "Ne", "note": "Its own record lists a doubt.", "r²SCAN": 11.56, "r²SCAN+rVV10": 11.49, "PBEsol": 11.0, "RPBE": 11.79}, {"member": "Cl", "note": "Its own record lists a doubt.", "r²SCAN": 8.51, "r²SCAN+rVV10": 8.38, "PBEsol": 7.7, "RPBE": 8.89}, {"member": "Ar", "note": "Its own record lists a doubt.", "r²SCAN": 8.94, "r²SCAN+rVV10": 8.83, "PBEsol": 8.46, "RPBE": 9.35}, {"member": "Kr", "note": "Its own record lists a doubt.", "r²SCAN": 6.01, "r²SCAN+rVV10": 5.88, "PBEsol": 5.63, "RPBE": 6.48}, {"member": "Xe", "note": "Its own record lists a doubt.", "r²SCAN": 5.08, "r²SCAN+rVV10": 4.92, "PBEsol": 4.68, "RPBE": 5.61}], "agreement": {"margin": 0.2, "all methods": {"on_each_member's_sign": {"agree": 8, "disagree": 0}, "on_each_pair's_order": {"agree": 27, "disagree": 0, "too_close_to_tell": 1}}, "r²SCAN+rVV10 against r²SCAN": {"on_each_member's_sign": {"agree": 8, "disagree": 0}, "on_each_pair's_order": {"agree": 27, "disagree": 0, "too_close_to_tell": 1}, "mean_difference": -0.0975, "mean_absolute_difference_as_percent_of_the_mean_size": 1.0, "mean_absolute_difference_in_changes_between_members_as_percent_of_their_mean_size": 1.3}, "PBEsol against r²SCAN": {"on_each_member's_sign": {"agree": 8, "disagree": 0}, "on_each_pair's_order": {"agree": 27, "disagree": 0, "too_close_to_tell": 1}, "mean_difference": -0.603, "mean_absolute_difference_as_percent_of_the_mean_size": 6.2, "mean_absolute_difference_in_changes_between_members_as_percent_of_their_mean_size": 11.0}, "RPBE against r²SCAN": {"on_each_member's_sign": {"agree": 8, "disagree": 0}, "on_each_pair's_order": {"agree": 27, "disagree": 0, "too_close_to_tell": 1}, "mean_difference": 0.318, "mean_absolute_difference_as_percent_of_the_mean_size": 3.3, "mean_absolute_difference_in_changes_between_members_as_percent_of_their_mean_size": 4.8}}}, {"quantity": "the lasting energy of the relaxed slab and of all that left it, in eV", "methods_and_checks": ["Single points in VASP on structures from one r²SCAN trajectory for each member, counted from the slab at rest and the projectile far away. All the methods share those structures, and what an impact leaves is partly chance, so their agreement doesn't make a jump between members a trend. No such energy has been checked against a measurement. The periodic cells are small, which can change what leaves and the damage. Such cells were tested against much larger ones with Ar, on a learned potential. Where either cell lost an atom off its top, both lost as many in about 70%. The counts of broken bonds differed by 28% of their mean. Bonds are judged by distance."], "members": [{"member": "H", "note": "No bond is left broken or new. Its own record lists a doubt."}, {"member": "O", "note": "The impact reaches the slab's back, so the slab wasn't relaxed. Its own record lists a doubt."}, {"member": "F", "note": "The impact reaches the slab's back, so the slab wasn't relaxed. Its own record lists a doubt."}, {"member": "Ne", "note": "Its own record lists a doubt.", "r²SCAN": 1.69, "r²SCAN+rVV10": 1.65, "PBEsol": 1.72, "RPBE": 1.76}, {"member": "Cl", "note": "The impact reaches the slab's back, so the slab wasn't relaxed. Its own record lists a doubt."}, {"member": "Ar", "note": "No bond is left broken or new. Its own record lists a doubt."}, {"member": "Kr", "note": "Its own record lists a doubt.", "r²SCAN": -0.1, "r²SCAN+rVV10": -0.23, "PBEsol": -0.02, "RPBE": 0.08}, {"member": "Xe", "note": "Its own record lists a doubt.", "r²SCAN": -0.03, "r²SCAN+rVV10": -0.21, "PBEsol": 0.08, "RPBE": 0.33}], "agreement": {"margin": 0.3, "all methods": {"on_each_member's_sign": {"agree": 1, "disagree": 0, "too_close_to_tell": 2}, "on_each_pair's_order": {"agree": 2, "disagree": 0, "too_close_to_tell": 1}}, "r²SCAN+rVV10 against r²SCAN": {"on_each_member's_sign": {"agree": 1, "disagree": 0, "too_close_to_tell": 2}, "on_each_pair's_order": {"agree": 2, "disagree": 0, "too_close_to_tell": 1}, "mean_difference": -0.117, "mean_absolute_difference_as_percent_of_the_mean_size": 19.2, "mean_absolute_difference_in_changes_between_members_as_percent_of_their_mean_size": 7.8}, "PBEsol against r²SCAN": {"on_each_member's_sign": {"agree": 1, "disagree": 0, "too_close_to_tell": 2}, "on_each_pair's_order": {"agree": 2, "disagree": 0, "too_close_to_tell": 1}, "mean_difference": 0.0733, "mean_absolute_difference_as_percent_of_the_mean_size": 12.1, "mean_absolute_difference_in_changes_between_members_as_percent_of_their_mean_size": 4.5}, "RPBE against r²SCAN": {"on_each_member's_sign": {"agree": 1, "disagree": 0, "too_close_to_tell": 2}, "on_each_pair's_order": {"agree": 2, "disagree": 0, "too_close_to_tell": 1}, "mean_difference": 0.203, "mean_absolute_difference_as_percent_of_the_mean_size": 33.5, "mean_absolute_difference_in_changes_between_members_as_percent_of_their_mean_size": 16.2}}}]}